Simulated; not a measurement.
{"formula": "LaZn3As3", "space_group": "R-3", "property": "Bader charges", "method": {"name": "r²SCAN, with Bader's analysis of the density", "program": "our DFT code", "known_error": "In our tests on over 100 crystals, our DFT code's and VASP's mean charges of an element differed by 0.01 e in the median, and by about 0.3 e at most, in perchlorates, where our DFT code's match a calculation with all the electrons."}, "notes": ["A Bader charge is not an oxidation state: in a salt it's usually smaller, and in an alloy it also counts how the atoms share the space.", "Our own script averages the atoms' charges, and gives any maximum of the density on a bond between two like atoms of a non-metal or metalloid to those atoms."], "values": {"mean_charges_e": {"La": 1.68, "Zn": 0.54, "As": -1.1}, "mean_basin_volumes_Å3": {"La": 22.2, "Zn": 15.3, "As": 30.1}}, "structure": {"cell": {"a": 7.203, "c": 21.233}, "sites": [["La", "6c", 0, 0, 0.1663], ["Zn", "18f", 0.0019, 0.3317, 0.9566], ["As", "18f", 0.0029, 0.3371, 0.079]], "relaxed_in": "r²SCAN", "starting_structure": "a guess, made by putting other elements into another crystal's structure, and relaxing or resizing it with learned potentials"}, "ground_state": {"method": "r²SCAN", "program": "our DFT code", "energy_above_hull_meV_per_atom": 0, "magnetic_order": "none"}, "notes_on_the_results": {"notes": ["The remaining notes are on the crystal's structure and ground state.", "At its size, the gap in r²SCAN is typically 20 to 40% too narrow, by our tests, and can be under half the real one."]}, "run_times": {"this_property": ["Our DFT code, r²SCAN single point with Bader charges (14 atoms, 5×5×5 k-mesh): 28 s on 4 vCPUs (AMD EPYC)."]}}